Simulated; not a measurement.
{"formula": "Cs4PoO5", "space_group": "I4", "property": "Bader charges", "method": {"name": "r²SCAN, with Bader's analysis of the density", "program": "our DFT code", "known_error": "In our tests on over 100 crystals, our DFT code's and VASP's mean charges of an element differed by 0.01 e in the median, and by about 0.3 e at most, in perchlorates, where our DFT code's match a calculation with all the electrons."}, "notes": ["A Bader charge is not an oxidation state: in a salt it's usually smaller, and in an alloy it also counts how the atoms share the space.", "Our own script averages the atoms' charges, and gives any maximum of the density on a bond between two like atoms of a non-metal or metalloid to those atoms.", "The values leave out spin–orbit coupling.", "The remaining notes are on the crystal's structure and ground state.", "Nearly all the compounds of Po from which the hull is built are copies of like elements' compounds, so a missing competing phase is likelier than usual."], "caution": "The crystal's structure or ground state is in some doubt; see the notes after the results.", "values": {"mean_charges_e": {"Cs": 0.84, "Po": 2.75, "O": -1.22}, "mean_basin_volumes_Å3": {"Cs": 35.4, "Po": 15.6, "O": 18.0}}, "structure": {"cell": {"a": 8.956, "c": 6.158}, "sites": [["Cs", "8c", 0.0945, 0.3004, 0], ["Po", "2a", 0, 0, 0.4679], ["O", "2a", 0, 0, 0.1473], ["O", "8c", 0.0746, 0.211, 0.5268]], "relaxed_in": "r²SCAN", "starting_structure": "a guess, made by putting other elements into another crystal's structure, with its cell estimated from like compounds, by learned potentials and a fit to DFT's volumes"}, "ground_state": {"method": "r²SCAN", "program": "our DFT code", "energy_above_hull_meV_per_atom": 0, "magnetic_order": "none"}, "notes_on_the_results": {"notes": ["The remaining notes are on the crystal's structure and ground state.", "Spin–orbit coupling narrows the gap in r²SCAN little, if at all. In our tests on such compounds of Pb, Bi or Po, that gap was typically 20 to 30% narrower than HSE06's, which may itself be too wide."]}, "run_times": {"this_property": ["Our DFT code, r²SCAN single point with Bader charges (10 atoms, 192 k-points): 20 s on 4 vCPUs (Intel Xeon)."]}}